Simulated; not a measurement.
{"formula": "SrRhZn", "space_group": "P4/nmm", "property": "Bader charges", "method": {"name": "r²SCAN, with Bader's analysis of the density", "program": "our DFT code", "known_error": "In our tests on over 100 crystals, our DFT code's and VASP's mean charges of an element differed by 0.01 e in the median, and by about 0.3 e at most, in perchlorates, where our DFT code's match a calculation with all the electrons."}, "notes": ["A Bader charge is not an oxidation state: in a salt it's usually smaller, and in an alloy it also counts how the atoms share the space.", "Our own script averages the atoms' charges, and gives any maximum of the density on a bond between two like atoms of a non-metal or metalloid to those atoms.", "Electrons between the atoms, as in an electride, count as an atom's unless the density has a maximum there."], "caution": "The crystal's structure or ground state is in some doubt; see the notes after the results.", "values": {"mean_charges_e": {"Sr": 1.26, "Rh": -0.92, "Zn": -0.34}, "mean_basin_volumes_Å3": {"Sr": 22.9, "Rh": 23.4, "Zn": 24.6}}, "structure": {"origin_choice": 2, "cell": {"a": 4.552, "c": 6.842}, "sites": [["Sr", "2c", 0.25, 0.25, 0.3031], ["Rh", "2a", 0.75, 0.25, 0], ["Zn", "2c", 0.25, 0.25, 0.8386]], "relaxed_in": "r²SCAN", "starting_structure": "a guess, made by putting other elements into another crystal's structure, and relaxing or resizing it with learned potentials"}, "ground_state": {"method": "r²SCAN", "program": "our DFT code", "energy_above_hull_meV_per_atom": 11, "magnetic_order": "none"}, "notes_on_the_results": {"notes": ["The remaining notes are on the crystal's structure and ground state.", "Learned potentials relaxed some other structures of this formula and put them higher, and DFT didn't calculate them, so one may still be lower."]}, "run_times": {"this_property": ["Our DFT code, r²SCAN single point with Bader charges (6 atoms, 640 k-points): 17 s on 4 vCPUs (AMD EPYC)."]}}